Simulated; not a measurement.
{"formula": "La6ScSe8", "space_group": "Fm-3m", "property": "Bader charges", "method": {"name": "r²SCAN+rVV10, with Bader's analysis of the density", "program": "our DFT code", "known_error": "In our tests on over 100 crystals, our DFT code's and VASP's mean charges of an element differed by 0.01 e in the median, and by about 0.3 e at most, in perchlorates, where our DFT code's match a calculation with all the electrons."}, "notes": ["Sites are numbered by element in the order of the structure's list, and are given only where an element's atoms differ by 0.05 e or more.", "A Bader charge is not an oxidation state: in a salt it's usually smaller, and in an alloy it also counts how the atoms share the space.", "Our own script averages the atoms' charges, and gives any maximum of the density on a bond between two like atoms of a non-metal or metalloid to those atoms.", "Electrons between the atoms, as in an electride, count as an atom's unless the density has a maximum there."], "values": {"mean_charges_e": {"La": 1.62, "Sc": 1.73, "Se": -1.43}, "charges_of_unlike_sites_e": {"Se1": -1.54, "Se2": -1.39}, "mean_basin_volumes_Å3": {"La": 23.3, "Sc": 11.8, "Se": 35.2}}, "structure": {"cell": {"a": 12.044}, "sites": [["La", "24d", 0, 0.25, 0.25], ["Sc", "4a", 0, 0, 0], ["Se", "8c", 0.25, 0.25, 0.25], ["Se", "24e", 0.2333, 0, 0]], "relaxed_in": "r²SCAN+rVV10", "starting_structure": "a guess, made by putting other elements into a known structure and scaling its cell"}, "ground_state": {"method": "r²SCAN+rVV10", "program": "our DFT code", "energy_above_hull_meV_per_atom": 30, "magnetic_order": "none"}, "run_times": {"this_property": ["Our DFT code, r²SCAN+rVV10 single point with Bader charges (15 atoms, 6×6×6 k-mesh): 29 s on 4 vCPUs (AMD EPYC)."]}}